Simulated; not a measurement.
{"series": "Wet etching by F⁻, with 6 further water molecules: M(OH)₃–OM(OH)₃", "what_changes": "the element M", "about": "These values are gathered from the members' own records, and the series may have further members that aren't given here. A pair of members is compared in the methods that have both. The methods disagree on it if two put it in opposite orders, each by more than any stated margin, and it's otherwise too close to tell if one is within that margin. Signs are counted likewise. A percentage is null where the mean size is within the margin. Agreement between methods doesn't show that they're right.", "quantities": [{"quantity": "the free-energy barrier at 25 °C, in kJ/mol, as the largest rise from the separate reactants, their complex or an intermediate", "methods_and_checks": ["Each cluster is a free molecule, whose name gives the bond that breaks after a dash, or as atoms 1 and 2 of its SMILES, and one step's rate isn't a film's etch rate. The functionals' values are def2-TZVPD single points by PySCF 2.15.1, in SMD water unless another continuum is named, on B3LYP-D4's structures, which a learned potential proposed, and with B3LYP-D4's vibrations. Any CCSD(T) is Psi4 1.11's DLPNO, with MP2's correction to the basis limit and ωB97M-V's solvation. The separate reactants are the cluster alone, and the etchant with its waters, each at 1 mol/L but for water, which is pure. Every method's barrier is along the path whose top is the lowest found by ωB97M-V, though it may start from a minimum beside that path, and every method's highest free energy is on that same path, which needn't be the lowest by the other methods. These calculations missed their check against measurements. ωB97M-V's barriers are 13 kJ/mol (17%) off on average for molecules in water, and order 49 of 53 clearly different pairs rightly, but its differences are about as far off as the measured ones are large. Against films' etch rates it's 27 kJ/mol (30%) off for Si, Ge and their compounds, and 44 (54%) too low for metals' oxides. It orders only 24 of 35 clear pairs of films rightly, and wrongly makes nitride faster than silica in dilute HF, and Ge slower than Si in H₂O₂.", {"for": ["Sn(OH)₃–OSn(OH)₃", "Ti(OH)₃–OTi(OH)₃", "Zr(OH)₃–OZr(OH)₃", "Hf(OH)₃–OHf(OH)₃"], "about": "A metal starts with at most four neighbours here, fewer than it has in many solids, and so may react far more easily than its film. Its levels include its uptake of water, which is taken to be fast, so they aren't like for like with a nonmetal's. It can take up only the case's own few waters, which it shares with any second metal, so it may still have too few."}], "members": [{"member": "Si(OH)₃–OSi(OH)₃", "note": "Associative.", "ωB97M-V": 53.9, "PBE0-D3(BJ)": 65.7, "r²SCAN-D4": 59.5, "LC-ωPBE-D3(BJ)": 63.9, "ωB97M-V in C-PCM": 61.3}, {"member": "Ge(OH)₃–OGe(OH)₃", "note": "Associative.", "ωB97M-V": 57.4, "PBE0-D3(BJ)": 46.9, "r²SCAN-D4": 48.1, "LC-ωPBE-D3(BJ)": 62.0, "ωB97M-V in C-PCM": 55.7}, {"member": "Sn(OH)₃–OSn(OH)₃", "note": "Binding first. Its record lists a doubt.", "ωB97M-V": 46.1, "PBE0-D3(BJ)": 42.4, "r²SCAN-D4": 49.2, "LC-ωPBE-D3(BJ)": 44.9, "ωB97M-V in C-PCM": 49.9}, {"member": "Ti(OH)₃–OTi(OH)₃", "note": "Binding first.", "ωB97M-V": 36.2, "r²SCAN-D4": 43.8, "LC-ωPBE-D3(BJ)": 38.3, "ωB97M-V in C-PCM": 37.6}, {"member": "Zr(OH)₃–OZr(OH)₃", "note": "Binding first.", "ωB97M-V": 54.1, "PBE0-D3(BJ)": 46.8, "r²SCAN-D4": 48.0, "LC-ωPBE-D3(BJ)": 54.8, "ωB97M-V in C-PCM": 53.4}, {"member": "Hf(OH)₃–OHf(OH)₃", "note": "Binding first.", "ωB97M-V": 47.5, "PBE0-D3(BJ)": 50.7, "r²SCAN-D4": 43.0, "LC-ωPBE-D3(BJ)": 50.2, "ωB97M-V in C-PCM": 47.1}]}, {"quantity": "the path's highest free energy above the separate reactants at 25 °C, in kJ/mol", "methods_and_checks": ["Each cluster is a free molecule, whose name gives the bond that breaks after a dash, or as atoms 1 and 2 of its SMILES, and one step's rate isn't a film's etch rate. The functionals' values are def2-TZVPD single points by PySCF 2.15.1, in SMD water unless another continuum is named, on B3LYP-D4's structures, which a learned potential proposed, and with B3LYP-D4's vibrations. Any CCSD(T) is Psi4 1.11's DLPNO, with MP2's correction to the basis limit and ωB97M-V's solvation. The separate reactants are the cluster alone, and the etchant with its waters, each at 1 mol/L but for water, which is pure. Every method's barrier is along the path whose top is the lowest found by ωB97M-V, though it may start from a minimum beside that path, and every method's highest free energy is on that same path, which needn't be the lowest by the other methods. These calculations missed their check against measurements. ωB97M-V's barriers are 13 kJ/mol (17%) off on average for molecules in water, and order 49 of 53 clearly different pairs rightly, but its differences are about as far off as the measured ones are large. Against films' etch rates it's 27 kJ/mol (30%) off for Si, Ge and their compounds, and 44 (54%) too low for metals' oxides. It orders only 24 of 35 clear pairs of films rightly, and wrongly makes nitride faster than silica in dilute HF, and Ge slower than Si in H₂O₂.", {"for": ["Sn(OH)₃–OSn(OH)₃", "Ti(OH)₃–OTi(OH)₃", "Zr(OH)₃–OZr(OH)₃", "Hf(OH)₃–OHf(OH)₃"], "about": "A metal starts with at most four neighbours here, fewer than it has in many solids, and so may react far more easily than its film. Its levels include its uptake of water, which is taken to be fast, so they aren't like for like with a nonmetal's. It can take up only the case's own few waters, which it shares with any second metal, so it may still have too few."}], "members": [{"member": "Si(OH)₃–OSi(OH)₃", "ωB97M-V": 53.3, "PBE0-D3(BJ)": 50.0, "r²SCAN-D4": 41.7, "LC-ωPBE-D3(BJ)": 63.9, "ωB97M-V in C-PCM": 42.2}, {"member": "Ge(OH)₃–OGe(OH)₃", "ωB97M-V": 54.9, "PBE0-D3(BJ)": 44.8, "r²SCAN-D4": 34.8, "LC-ωPBE-D3(BJ)": 62.0, "ωB97M-V in C-PCM": 32.2}, {"member": "Sn(OH)₃–OSn(OH)₃", "ωB97M-V": -64.5, "PBE0-D3(BJ)": -53.1, "r²SCAN-D4": -82.9, "LC-ωPBE-D3(BJ)": -57.8, "ωB97M-V in C-PCM": -94.5}, {"member": "Ti(OH)₃–OTi(OH)₃", "ωB97M-V": 27.9, "r²SCAN-D4": 21.8, "LC-ωPBE-D3(BJ)": 32.0, "ωB97M-V in C-PCM": 8.9}, {"member": "Zr(OH)₃–OZr(OH)₃", "ωB97M-V": -38.9, "PBE0-D3(BJ)": -9.5, "r²SCAN-D4": -37.9, "LC-ωPBE-D3(BJ)": -30.4, "ωB97M-V in C-PCM": -100.8}, {"member": "Hf(OH)₃–OHf(OH)₃", "ωB97M-V": -76.0, "PBE0-D3(BJ)": -46.7, "r²SCAN-D4": -73.1, "LC-ωPBE-D3(BJ)": -68.0, "ωB97M-V in C-PCM": -139.5}]}]}